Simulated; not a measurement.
{"formula": "Sc3Pt4Al4", "space_group": "Immm", "property": "orbital make-up of the electronic states", "method": {"name": "r²SCAN, with Löwdin's projections of the states", "program": "our DFT code", "known_error": "In our tests on 61 crystals, our DFT code and VASP agreed within 0.05 eV on a centre and 1 point on a share nine times in ten, but another choice of orbitals often changes a share by 10 to 60% of itself, and typically moves a centre by 0.1 eV, or by 0.3 for an early metal's d and 0.7 for a metal's p."}, "notes": ["Our DFT code projects the states on free atoms' orbitals, made orthogonal by Löwdin's method, and our own script averages over energy, so counts and shares are approximate.", "A shell's centre is the mean energy of the middle 80% of its filled states, over all its element's atoms, and its marks are the means around their 10% and 90% points. Its count includes its share of the bonds, so a formally empty shell has one too.", "Energies are from the Fermi level, and states are counted down to −12 eV, or −17 for Sc 3d and Al 3p. A shell may have gaps between its marks, so its centre is a mean and needn't be a level. Weight in a distant band can pull a mark far out, and the centre too.", "Densities of states are of both spins, and are converged to about 5%, except beside narrow peaks and in dips. Those at the Fermi level are averaged over about 0.1 eV, so beside a steep edge they take in its tail.", "The rest of the states lies in shells that aren't named, such as most elements' outer s, or in no orbital, as between the atoms. Most metals' empty p shells aren't projected on, so their neighbours' counts and shares take in part of that weight.", "The d shell of Sc is wide enough to take in part of the neighbours' states, so its weight in the filled states and at the Fermi level can be too high.", "These states are calculated without spin–orbit coupling, which would split Pt 5d."], "values": {"filled_shells": {"Sc 3d": {"electrons_per_atom": 1.7, "centre_eV": -2.32, "lower_mark_eV": -5.4, "upper_mark_eV": -0.2}, "Pt 5d": {"electrons_per_atom": 9.1, "centre_eV": -3.96, "lower_mark_eV": -5.4, "upper_mark_eV": -2.4}, "Al 3p": {"electrons_per_atom": 2.3, "centre_eV": -3.6, "lower_mark_eV": -7.2, "upper_mark_eV": -0.5}}, "states_at_the_fermi_level_per_eV_per_atom": 0.59, "mean_states_per_eV_per_atom_in_ranges_from_the_fermi_level": {"−1.5 to 0 eV": 0.48, "−0.3 to 0 eV": 0.61, "0 to 0.3 eV": 0.6, "0 to 1.5 eV": 0.53}, "shares_at_the_fermi_level_percent": {"Sc 3d": 45, "Al 3p": 25, "Pt 5d": 11, "the rest": 19}, "states_at_the_fermi_level_per_eV_per_atom_of_its_element": {"Sc 3d": 0.99, "Pt 5d": 0.18, "Al 3p": 0.4}}, "structure": {"cell": {"a": 4.008, "b": 7.008, "c": 13.649}, "sites": [["Sc", "2a", 0, 0, 0], ["Sc", "4j", 0.5, 0, 0.3834], ["Pt", "4h", 0, 0.1994, 0.5], ["Pt", "4i", 0, 0, 0.216], ["Al", "8l", 0, 0.2989, 0.3236]], "relaxed_in": "r²SCAN", "starting_structure": "a guess, made by putting other elements into a known structure and scaling its cell"}, "ground_state": {"method": "r²SCAN", "program": "our DFT code", "energy_above_hull_meV_per_atom": 87, "magnetic_order": "none"}, "notes_on_the_results": {"notes": ["Within 1.5 eV of the Fermi level the density of states, per eV and atom and averaged over about 0.1 eV, is highest (0.68) at −0.10 eV. Within 1.5 eV of the Fermi level it is lowest (0.33) at the lower end of that range."]}, "run_times": {"this_property": ["Our DFT code, r²SCAN single point with density of states (11 atoms, 9×9×9 k-mesh, 17×17×17 k-mesh for the density of states): 56 s on 16 vCPUs (AMD EPYC)."]}}